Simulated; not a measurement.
{"material": "perovskite BaTiO₃ with 1 Ti for Ba and 1 Ba vacancy in 8 formula units, in the lowest arrangement found, stress-free", "wanted": "its energy against competing phases", "method": "Plane-wave PAW DFT in VASP 6.6.1 (a patched build, r10), at 0 K and without spin, in a neutral periodic cell, Ba₆Ti₉O₂₄. It has a cutoff of 600 eV, mostly the GW potentials, a correction for Pulay stress, and 8 k-points, moved a quarter of a step off Γ. The learned potential PET-MAD relaxed all 3 distinct arrangements of the added and missing atoms. It then searched for distortions from 40 shaken starts, and PBEsol relaxed its lowest minimum. Each functional relaxed the atoms and the lattice itself, and went on downhill wherever a vibration at Γ was unstable, alone or with a strain, whose stiffness was taken from the learned potential. So only distortions with this cell's period were tried. Each other phase has its own search and relaxations, in a cell and on a k-mesh of its own. HSE06's energies are for the r²SCAN+rVV10 structures, as PBEsol's on a fine k-mesh plus the hybrid's change from it on a coarse one.", "definitions": "A formula unit is that of the undoped host, BaTiO₃, with its share of any added or missing atoms. Energies have no zero-point or thermal part, and no surfaces. A cell's framework is the bonds of the cations on Ti's sites, up to 1.3 times each one's mean length. The cell counts as its phase while it keeps most of the ideal framework's bonds, gains few others, and keeps roughly its shape, so it may be tilted, distorted, or rebuilt around a dopant. Coordinations are Hoppe's effective ones. Other compounds of these elements, which weren't tried, may lie lower.", "known_errors": ["These energies have no check against measurements for such oxides.", "In four cases, finer k-meshes moved these energies by up to 1.5 meV per formula unit (6% of that difference), and HSE06's by up to 4 meV (1% of that one).", "A doped cell is one arrangement, and not an average over them. So the arrangement, and the cell's shape, can decide the sign of a change, and of a trend with the share.", "The learned potential slightly favours polar forms. Of the first 135 cells that were searched again from another seed, two ended lower, by 1 and 4 meV per formula unit. "], "a_formula_unit_could_split_into": {"perovskite BaTiO₃": 0.75, "rutile TiO₂": 0.375}, "its energy over the compounds into which it could split, in meV per formula unit": {"r²SCAN+rVV10": 410.5, "PBEsol": 327.1, "LDA": 388.3, "HSE06": 307.9, "methods_agree_on_the_sign": "yes"}, "each_phase_in_r²SCAN+rVV10": {"perovskite": {"space_group": "Pm", "a_b_c_A": [3.872, 3.862, 4.335], "volume_per_formula_unit_A3": 64.81, "mean_bond_A_and_coordination": {"Ba": [2.79, 10.3], "Ti": [1.914, 4.7]}, "framework's_bonds": {"ideal": 48, "lost": 6, "new": 0}, "largest_shift_from_an_ideal_site_A": 1.28, "HSE06_gap_eV": 3.25}, "perovskite BaTiO₃": {"space_group": "R3m", "a_b_c_A": [4.005, 4.005, 4.007], "volume_per_formula_unit_A3": 64.27, "mean_bond_A_and_coordination": {"Ba": [2.829, 11.9], "Ti": [1.952, 5.1]}, "framework's_bonds": {"ideal": 24, "lost": 0, "new": 0}, "largest_shift_from_an_ideal_site_A": 0.19, "HSE06_gap_eV": 3.87}, "rutile TiO₂": {"space_group": "P4_2/mnm", "a_b_c_A": [4.584, 4.584, 2.951], "volume_per_formula_unit_A3": 31.0, "mean_bond_A_and_coordination": {"Ti": [1.954, 6.0]}, "framework's_bonds": {"ideal": 48, "lost": 0, "new": 0}, "largest_shift_from_an_ideal_site_A": 0.0, "HSE06_gap_eV": 3.4}}, "run_times": ["a search with the learned potential PET-MAD, 3 runs (20 to 39 atoms): 63 to 233 s each on 16 vCPUs (AMD EPYC).", "PBEsol relaxation in VASP, 2 runs (39 atoms): 403 to 816 s each on 32 vCPUs (Intel Xeon).", "PBEsol forces on displaced atoms in VASP, 8 runs (39 atoms): 1,365 to 2,802 s each on 32 vCPUs (AMD EPYC, Intel Xeon).", "r²SCAN+rVV10 relaxation in VASP, 2 runs (39 atoms): 1,292 to 2,396 s each on 32 vCPUs (AMD EPYC, Intel Xeon).", "PBEsol permittivity and Born charges by perturbation theory in VASP, 2 runs (39 atoms): 2,529 to 2,898 s each on 32 vCPUs (AMD EPYC, Intel Xeon).", "r²SCAN+rVV10 forces on displaced atoms in VASP, 4 runs (39 atoms): 1,661 to 2,201 s each on 32 vCPUs (AMD EPYC).", "r²SCAN+rVV10 relaxation under constant forces in VASP, 2 runs (39 atoms): 1,924 to 2,243 s each on 32 vCPUs (AMD EPYC, Intel Xeon).", "r²SCAN+rVV10 levels on a fine mesh in VASP (39 atoms): 1,020 s on 32 vCPUs (AMD EPYC).", "PBEsol relaxation under constant forces in VASP (39 atoms): 691 s on 32 vCPUs (Intel Xeon).", "PBEsol levels on a fine mesh in VASP, 2 runs (39 atoms): 569 to 676 s each on 32 vCPUs (AMD EPYC).", "LDA relaxation in VASP (39 atoms): 755 s on 32 vCPUs (AMD EPYC).", "LDA forces on displaced atoms in VASP, 5 runs (39 atoms): 216 to 1,410 s each on 32 vCPUs (AMD EPYC, Intel Xeon).", "LDA permittivity and Born charges by perturbation theory in VASP (39 atoms): 1,240 s on 32 vCPUs (AMD EPYC).", "LDA relaxation under constant forces in VASP (39 atoms): 499 s on 32 vCPUs (AMD EPYC).", "LDA levels on a fine mesh in VASP (39 atoms): 662 s on 32 vCPUs (AMD EPYC).", "HSE06 single point in VASP, 3 runs (20 to 39 atoms): 410 to 990 s each on 32 vCPUs (AMD EPYC).", "dielectric-dependent hybrid single point in VASP (39 atoms): 1,025 s on 32 vCPUs (AMD EPYC).", "PBEsol relaxation in VASP, 8 runs (20 to 24 atoms): 166 to 577 s each on 16 vCPUs (AMD EPYC, Intel Xeon).", "PBEsol forces on displaced atoms in VASP, 10 runs (20 to 24 atoms): 512 to 931 s each on 16 vCPUs (AMD EPYC, Intel Xeon).", "r²SCAN+rVV10 relaxation in VASP, 2 runs (20 to 24 atoms): 628 to 1,492 s each on 16 vCPUs (AMD EPYC).", "PBEsol permittivity and Born charges by perturbation theory in VASP, 2 runs (20 to 24 atoms): 1,120 to 1,226 s each on 16 vCPUs (AMD EPYC, Intel Xeon).", "r²SCAN+rVV10 forces on displaced atoms in VASP, 4 runs (20 to 24 atoms): 716 to 859 s each on 16 vCPUs (AMD EPYC, Intel Xeon).", "LDA relaxation in VASP, 2 runs (20 to 24 atoms): 174 to 877 s each on 16 vCPUs (AMD EPYC, Intel Xeon).", "LDA forces on displaced atoms in VASP, 2 runs (20 to 24 atoms): 286 to 547 s each on 16 vCPUs (AMD EPYC, Intel Xeon).", "PBEsol levels on a fine mesh in VASP, 2 runs (20 to 24 atoms): 291 to 295 s each on 16 vCPUs (AMD EPYC)."]}